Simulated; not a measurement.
{"formula": "SrCdGeSe4", "space_group": "Ama2", "property": "band gap", "method": {"name": "HSE06, without phonons or spin–orbit coupling, but for the values that name the coupling", "program": "dft", "known_error": "In our tests on 150 semiconductors to which it gave 1 to 4 eV, HSE06 missed the measured gap by 0.3 eV on average, and was up to about 1 eV too narrow in ionic ones."}, "notes": ["Coordinates of k are in the reciprocal axes of the conventional cell."], "values": {"band_gap_eV": 2.34, "gap_type": "direct", "valence_top_at": "zone-boundary point k = (0, 1, 0)", "conduction_bottom_at": "zone-boundary point k = (0, 1, 0)", "least_direct_gap_eV": 2.34, "band_gap_with_spin_orbit_eV": 2.31}, "measured": ["Measured: band gap 1.9 eV (orthorhombic)."], "structure": {"cell": {"a": 10.827, "b": 10.683, "c": 6.689}, "sites": [["Sr", "4a", 0, 0, 0], ["Cd", "4b", 0.25, 0.1656, 0.4368], ["Ge", "4b", 0.25, 0.2806, 0.9873], ["Se", "4b", 0.25, 0.0896, 0.8028], ["Se", "4b", 0.25, 0.4365, 0.7436], ["Se", "8c", 0.0754, 0.2698, 0.201]], "relaxed_in": "r²SCAN+rVV10", "starting_structure": "a guess, made by putting other elements into another crystal's structure, and relaxing or resizing it with learned potentials"}, "ground_state": {"method": "r²SCAN+rVV10", "program": "dft", "energy_above_hull_meV_per_atom": 0, "band_gap_eV": 1.79, "magnetic_order": "none"}, "notes_on_the_results": {"notes": ["The gap with spin–orbit coupling is HSE06's, less the 0.03 eV that the coupling takes from the gap in r²SCAN on this structure."]}, "run_times": {"this_property": ["HSE06 single point with band energies (14 atoms, 32 k-points, bands at 1 k-point): 59 s on 16 vCPUs (Intel Xeon).", "r²SCAN single point, 2 runs (14 atoms): 19 s (32 k-points) and 45 s (108 k-points) on 4 vCPUs (Intel Xeon).", "r²SCAN single point with band energies (14 atoms, 32 k-points, bands at 54 k-points): 19 s on 16 vCPUs (Intel Xeon).", "r²SCAN single point with band energies (14 atoms, 32 k-points, bands at 4 k-points): 18 s on 4 vCPUs (Intel Xeon).", "r²SCAN+SOC single point with band energies (14 atoms, 32 k-points, with a search for the band edges over many further k-points): 2.3 min on 16 vCPUs (Intel Xeon).", "Together these used 63 vCPU-minutes.", "Of these, the runs added for a study of the band edges with spin–orbit coupling (methods run: r²SCAN, r²SCAN+SOC) used 48 vCPU-minutes.", "A calculation may also rest on runs that weren't added for it."]}}